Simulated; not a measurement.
{"material": "Pnma TiSi(001) on P6₃/mmc Zr₂N₂S(10-10)", "family": "metals on semiconductors and insulators", "design": {"substrate": "Zr2N2S", "film": "TiSi", "fit": 1}, "method": "One abrupt interface between two stoichiometric slabs in vacuum, at 0 K, with the film strained to the substrate. Indices are on the axes of each space group's standard setting. Each crystal was relaxed beforehand in r²SCAN+rVV10 in VASP. The learned potential PET-MAD ranked its faces and endings, and with D3 chose the arrangement, and but for magnetic metals and some other magnets set the film's thinning and inner displacements and each slab's far face, which DFT holds as they are. r²SCAN+rVV10 in our DFT code (PAW, 480 eV, dipole correction) relaxed up to 6 Å on each side of the interface, and the same atoms of each slab alone, for up to three pairs of endings. The values are those of the pair with the highest work of separation less the cost of its two cuts, which is the potential's less what the bare slabs gain in DFT. Band edges are those of the unstrained bulk crystals in HSE06, plus any spin–orbit shift from r²SCAN in VASP, lined up by the atoms' potentials in each slab's middle, and followed to the interface along any field there.", "check_against_measurements": {"summary": "The barriers were compared with published measurements on 249 pairs, whatever face was measured and with a pair's two barriers related by its measured gap, and were 0.45 eV off for electrons and 0.53 for holes (root mean square), with the largest misses on wide gaps. Their differences between two substrates under one metal beat predicting none, though for electrons only narrowly without the gaps of over 5 eV, but those between two metals on one substrate didn't: they were 0.44 eV off against 0.38, though 70% of those measured at 0.2 eV or more had the right sign. The works were compared with those of 62 pairs, mostly from liquid drops on ceramics or glass and then raised by 28% (the median by which the solid metals' calculated surface energies exceed their liquids' measured surface tensions), and were 0.76 J/m² too high on average, most of all on nitrides, SiC and diamond, and their differences were worse than predicting none (1.04 against 0.54 J/m²). The dipole is unchecked. Where two metals' barriers were calculated to differ by 0.65 eV or more, the measured difference was typically a third of that, so a ranking of metals is the calculation's, and may not hold in real contacts. The 25 electron barriers that were calculated at 0.6 eV or less, with 1.5 eV or more for holes, were 0.5 eV too low on average. About a fifth of the library was added after this comparison: most of its magnets, ordered alloys and semimetals, every crystal of over 24 atoms, and those with Pr, Nd or a noble gas. Eleven electron barriers with those metals, seven of them Cr's, were then 0.77 eV off, or 0.43 without Cr on BN, which was 2.2 eV too low. Three more were stopped unfinished.", "properties": {"electron barrier": {"bar": "missed, with an error in a change of substrate of 0.63 eV, against a bar of 0.40 and 1.31 for predicting no change", "least_change_taken_as_resolved": "0.65 eV"}, "hole barrier": {"bar": "missed, with an error in a change of substrate of 0.80 eV, against a bar of 0.40 and 1.71 for predicting no change", "least_change_taken_as_resolved": "0.8 eV"}}, "failed": {"a barrier's change between two metals on one substrate": "an error of 0.44 eV, against a bar of 0.40 and 0.38 for predicting no change", "work of separation": "an error in a change of 1.04 J/m², against a bar of 0.45 and 0.54 for predicting no change"}}, "known_limit": "Against measurements of liquid metals on crystals with a gap, this method's works of separation did worse than predicting no change. They are those of ideal, clean faces, and can be many times the measured ones, above all on diamond, SiC and nitrides.", "warnings": ["Nothing tests how far the two crystals would react in time, or whether this interface could be grown. Other faces, endings or oxygen contents can give very different values."], "caution": "Some of these results are doubtful; see the notes after them.", "substrate": {"formula": "Zr2N2S", "space_group": "P6_3/mmc", "lattice_lengths_A": [3.612, 3.612, 12.842], "face": "(10-10)", "cells_in_the_ending": 1, "outer_planes_before_relaxing": "S, Zr₂N₂ at 1.0 Å, Zr₂N₂ at 2.1 Å (the cut goes through a plane of S₂, and leaves it partly filled, with S)", "on_the_relaxed_bare_face": "each element's outermost atom lies at a depth of 0.0 Å for S, 1.1 Å for N and 1.2 Å for Zr", "hse06_gap_eV": 1.43, "r2scan_rvv10_gap_without_spin_orbit_coupling_eV": 0.88, "spin_orbit_coupling_included": true, "bare_ionisation_energy_eV": 5.68, "bare_electron_affinity_eV": 4.25}, "film": {"formula": "TiSi", "space_group": "Pnma", "lattice_lengths_A": [6.5, 3.627, 4.988], "face": "(001)", "cells_in_the_ending": 1, "outer_planes_before_relaxing": "TiSi, TiSi at 1.2 Å, TiSi at 2.5 Å", "on_the_relaxed_bare_face": "each element's outermost atom lies at a depth of 0.0 Å for Si and 0.1 Å for Ti", "note": "The lattice lengths are the unstrained crystal's, and the bare levels the strained film's.", "bare_work_function_eV": 3.96}, "fit": "2 cells of TiSi(001) on 1 of Zr₂N₂S(10-10), with [010] along [1-210], in 46.4 Å² and 120 atoms; the film is strained by −0.4% and −1.2% in the plane and +0.4% along its normal", "values": {"electron_barrier_eV": 0.02, "hole_barrier_eV": 1.41, "work_of_separation_J_per_m2": 1.55, "shortest_distance_across_A": 1.86, "interface_dipole_eV": -0.31}, "standard_errors": {"electron_barrier_eV": 0.2, "hole_barrier_eV": 0.2, "interface_dipole_eV": 0.2}, "definitions": {"electron_barrier_eV": "The substrate's conduction edge less the Fermi level.", "hole_barrier_eV": "The Fermi level less the substrate's valence edge.", "work_of_separation_J_per_m2": "The energy to part the interface into two relaxed slabs, with the film still strained.", "shortest_distance_across_A": "The shortest distance between an atom of the substrate and one of the film.", "interface_dipole_eV": "How far joining raises the film's levels against the substrate's, from where a common vacuum level puts them.", "standard_errors": "Rough allowances for tied endings, a field in a slab, charge in r²SCAN's bands or a semimetal's gap on the k-mesh. They aren't statistical, and leave out the method's own error."}, "search": ["the learned potential PET-MAD, with D3's dispersion, relaxed 32 placings, and has a work of separation of 1.81 J/m² for this one", "Zr₂N₂S ends, before relaxing and in one cell of its face, in S, Zr₂N₂ at 1.0 Å, Zr₂N₂ at 2.1 Å (the cut goes through a plane of S₂, and leaves it partly filled, with S)", "TiSi ends, before relaxing and in one cell of its face, in TiSi, TiSi at 1.2 Å, TiSi at 2.5 Å"], "other_endings": [], "bonding": "shortest distance across 1.86 Å (Si–N, the film's atom first); contacts within 1.17 times their covalent radii and 0.7 Å of both atoms' shortest: Si–N 2.2 per nm² at 1.86 Å, Ti–N 2.2 per nm² at 1.99 Å, Ti–S 4.3 per nm² at 2.44–2.68 Å, Si–Zr 2.2 per nm² at 2.77 Å, Ti–Zr 2.2 per nm² at 3.09 Å", "structure": {"cell_A": [[3.612, 0.0, 0.0], [0.0, 12.842, 0.0], [0.0, 0.0, 50.4]], "symbols": "S Zr Zr N N Zr Zr N N S S Zr Zr N N Zr Zr N N S S Zr Zr N N Zr Zr N N S S Zr Zr N N Zr Zr N N S S Zr Zr N N Zr Zr N N S S Zr Zr N N Zr Zr N N S S Zr Zr N N Zr Zr N N S S Zr Zr N N Zr Zr N N S Ti Si Si Ti Ti Si Si Ti Ti Si Si Ti Ti Si Si Ti Ti Si Si Ti Ti Si Si Ti Ti Si Si Ti Ti Si Si Ti Ti Si Si Ti Ti Si Si Ti", "substrate_atoms": 80, "positions_from_the_learned_potential_A": [[3.61, 9.64, 6.52], [1.8, 11.41, 7.72], [1.8, 7.86, 7.72], [1.8, 5.82, 7.55], [1.8, 0.61, 7.55], [3.61, 1.13, 8.56], [3.61, 5.3, 8.56], [3.6, 7.42, 8.73], [3.61, 11.84, 8.74], [1.8, 9.63, 9.79], [1.8, 3.21, 9.39], [3.61, 11.52, 10.8], [3.61, 7.75, 10.8], [3.61, 5.56, 10.7], [3.61, 0.87, 10.7], [1.81, 1.32, 11.75], [1.8, 5.1, 11.74], [1.8, 7.27, 11.8], [1.8, 11.99, 11.8], [0.0, 9.63, 12.82], [0.0, 3.21, 12.82], [1.81, 11.53, 13.86], [1.81, 7.74, 13.86], [1.81, 5.55, 13.86], [1.81, 0.87, 13.86], [0.0, 1.32, 14.9], [0.0, 5.11, 14.9], [0.0, 7.29, 14.9], [0.0, 11.97, 14.9], [1.81, 9.63, 15.95], [1.81, 3.21, 15.95], [0.0, 11.53, 16.99], [0.0, 7.74, 16.99], [0.0, 5.55, 16.99], [0.0, 0.87, 16.99], [1.81, 1.32, 18.03], [1.81, 5.11, 18.03], [1.81, 7.29, 18.03], [1.81, 11.97, 18.03], [0.0, 9.63, 19.07], [0.0, 3.21, 19.07], [1.81, 11.53, 20.12], [1.81, 7.74, 20.12], [1.81, 5.55, 20.12], [1.81, 0.87, 20.12], [0.0, 1.32, 21.16], [0.0, 5.11, 21.16], [0.0, 7.29, 21.16], [0.0, 11.97, 21.16], [1.81, 9.63, 22.2], [1.81, 3.21, 22.2], [3.61, 11.53, 23.24], [3.61, 7.74, 23.24], [3.61, 5.55, 23.24], [3.61, 0.87, 23.24], [1.81, 1.32, 24.29], [1.81, 5.11, 24.29], [1.81, 7.29, 24.29], [1.81, 11.97, 24.29], [0.0, 9.63, 25.33], [0.0, 3.21, 25.33], [1.88, 11.52, 26.36], [1.75, 7.75, 26.35], [1.73, 5.56, 26.36], [1.89, 0.85, 26.38], [0.11, 1.3, 27.4], [3.5, 5.11, 27.35], [3.55, 7.31, 27.41], [0.08, 11.96, 27.45], [1.82, 9.62, 28.56], [1.79, 3.17, 28.46], [0.34, 11.57, 29.52], [3.32, 7.64, 29.49], [3.25, 5.55, 29.4], [0.35, 0.84, 29.51], [2.18, 1.26, 30.54], [1.44, 5.08, 30.42], [1.46, 7.32, 30.6], [2.23, 11.84, 30.69], [3.12, 3.42, 31.62], [2.79, 8.65, 43.77], [0.98, 10.33, 43.88], [0.98, 7.03, 42.93], [2.79, 5.22, 42.7], [0.98, 9.4, 41.42], [2.79, 7.6, 41.38], [2.79, 4.41, 40.29], [0.98, 6.2, 40.24], [2.79, 8.46, 38.95], [0.98, 10.25, 38.88], [0.98, 7.04, 37.82], [2.79, 5.28, 37.81], [0.98, 9.41, 36.4], [2.79, 7.63, 36.41], [2.81, 4.41, 35.48], [1.0, 6.23, 35.28], [2.82, 8.31, 33.95], [0.94, 10.15, 33.66], [1.1, 7.07, 32.4], [2.9, 5.35, 33.08], [2.79, 2.22, 43.77], [0.98, 3.91, 43.88], [0.98, 0.61, 42.93], [2.79, 11.64, 42.7], [0.98, 2.98, 41.42], [2.79, 1.18, 41.38], [2.79, 10.83, 40.29], [0.98, 12.62, 40.24], [2.79, 2.04, 38.95], [0.98, 3.83, 38.88], [0.98, 0.62, 37.82], [2.78, 11.64, 37.69], [0.99, 2.97, 36.53], [2.78, 1.19, 36.35], [2.76, 10.77, 35.2], [0.96, 12.58, 35.24], [2.75, 2.13, 33.91], [1.02, 3.88, 34.08], [0.87, 0.7, 32.89], [2.62, 11.76, 32.65]], "relaxed_positions_A": [[3.61, 9.64, 6.52], [1.8, 11.41, 7.72], [1.8, 7.86, 7.72], [1.8, 5.82, 7.55], [1.8, 0.61, 7.55], [3.61, 1.13, 8.56], [3.61, 5.3, 8.56], [3.6, 7.42, 8.73], [3.61, 11.84, 8.74], [1.8, 9.63, 9.79], [1.8, 3.21, 9.39], [3.61, 11.52, 10.8], [3.61, 7.75, 10.8], [3.61, 5.56, 10.7], [3.61, 0.87, 10.7], [1.81, 1.32, 11.75], [1.8, 5.1, 11.74], [1.8, 7.27, 11.8], [1.8, 11.99, 11.8], [0.0, 9.63, 12.82], [0.0, 3.21, 12.82], [1.81, 11.53, 13.86], [1.81, 7.74, 13.86], [1.81, 5.55, 13.86], [1.81, 0.87, 13.86], [0.0, 1.32, 14.9], [0.0, 5.11, 14.9], [0.0, 7.29, 14.9], [0.0, 11.97, 14.9], [1.81, 9.63, 15.95], [1.81, 3.21, 15.95], [0.0, 11.53, 16.99], [0.0, 7.74, 16.99], [0.0, 5.55, 16.99], [0.0, 0.87, 16.99], [1.81, 1.32, 18.03], [1.81, 5.11, 18.03], [1.81, 7.29, 18.03], [1.81, 11.97, 18.03], [0.0, 9.63, 19.07], [0.0, 3.21, 19.07], [1.81, 11.53, 20.12], [1.81, 7.74, 20.12], [1.81, 5.55, 20.12], [1.81, 0.87, 20.12], [0.0, 1.32, 21.16], [0.0, 5.11, 21.16], [0.0, 7.29, 21.16], [0.0, 11.97, 21.16], [1.81, 9.63, 22.2], [1.81, 3.21, 22.2], [3.61, 11.53, 23.24], [3.61, 7.74, 23.24], [3.61, 5.55, 23.24], [3.61, 0.87, 23.24], [1.81, 1.32, 24.29], [1.81, 5.11, 24.29], [1.81, 7.29, 24.29], [1.81, 11.97, 24.29], [0.0, 9.63, 25.33], [0.0, 3.21, 25.33], [1.86, 11.53, 26.38], [1.75, 7.74, 26.36], [1.73, 5.56, 26.35], [1.87, 0.87, 26.37], [0.1, 1.3, 27.41], [3.5, 5.11, 27.36], [3.55, 7.3, 27.41], [0.06, 11.97, 27.44], [1.82, 9.63, 28.53], [1.78, 3.19, 28.45], [0.34, 11.59, 29.53], [3.32, 7.66, 29.5], [3.26, 5.56, 29.42], [0.36, 0.86, 29.51], [2.17, 1.27, 30.56], [1.45, 5.1, 30.42], [1.45, 7.34, 30.6], [2.24, 11.87, 30.69], [3.07, 3.43, 31.64], [2.81, 8.63, 43.86], [1.0, 10.31, 43.96], [1.0, 7.01, 43.02], [2.81, 5.2, 42.79], [1.0, 9.39, 41.5], [2.81, 7.58, 41.46], [2.81, 4.39, 40.38], [1.0, 6.18, 40.33], [2.81, 8.44, 39.04], [1.0, 10.23, 38.96], [1.0, 7.02, 37.9], [2.81, 5.25, 37.88], [1.0, 9.39, 36.46], [2.82, 7.61, 36.48], [2.84, 4.38, 35.54], [1.03, 6.2, 35.38], [2.85, 8.27, 34.02], [0.96, 10.13, 33.69], [1.15, 7.08, 32.42], [2.92, 5.35, 33.12], [2.81, 2.21, 43.86], [1.0, 3.89, 43.96], [1.0, 0.59, 43.02], [2.81, 11.62, 42.79], [1.0, 2.97, 41.5], [2.81, 1.16, 41.46], [2.81, 10.81, 40.38], [1.0, 12.6, 40.33], [2.81, 2.02, 39.04], [1.0, 3.81, 38.96], [1.0, 0.6, 37.9], [2.81, 11.62, 37.76], [1.02, 2.96, 36.6], [2.8, 1.16, 36.41], [2.78, 10.76, 35.24], [0.98, 12.57, 35.3], [2.78, 2.1, 33.96], [1.05, 3.88, 34.14], [0.88, 0.67, 32.94], [2.62, 11.76, 32.64]], "largest_force_eV_per_A": 0.024}, "notes_on_the_results": {"warnings": ["Zr₂N₂S's bare levels, and so the dipole, are those of its partly filled plane, and may be far from a real surface's. So may the line-up, where the crystals hardly bond.", "The Fermi level has reached r²SCAN's own conduction band, whose carriers hold it back, so the barriers are less sure. The edges are read just behind the relaxed atoms."]}, "run_times": ["structure search with the learned potential PET-MAD and D3 (120 atoms): 185 s on 16 vCPUs (Intel Xeon).", "r²SCAN+rVV10 potentials and edges of a bulk crystal in our DFT code (10 atoms): 8 s on 16 vCPUs (AMD EPYC).", "HSE06 band edges of a bulk crystal in our DFT code (10 atoms): 9 s on 16 vCPUs (AMD EPYC).", "r²SCAN+rVV10 relaxation of a slab in our DFT code, 3 runs (40 to 120 atoms): 54 to 678 s each on 16 vCPUs (AMD EPYC, Intel Xeon).", "r²SCAN+rVV10 single point of a slab in our DFT code (120 atoms): 167 s on 60 vCPUs (AMD EPYC).", "r²SCAN+rVV10 single point of a slab in our DFT code, 2 runs (40 to 80 atoms): 37 to 133 s each on 16 vCPUs (AMD EPYC)."]}